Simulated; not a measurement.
{"subject": "Segregation of O to the Σ3 (112)[1-10] symmetric tilt boundary of Rh (fcc)", "series": ["Guests at the Σ3 (112)[1-10] symmetric tilt boundary of Rh (fcc), in which the guest changes", "O at the grain boundaries of Rh (fcc), in which the boundary changes", "O at the Σ3 (112)[1-10] symmetric tilt boundary of fcc metals, in which the host changes"], "method": "Plane-wave PAW r²SCAN, at a cutoff of 540 eV, with no spin–orbit coupling, zero-point energy or entropy. The periodic cell has 128 sites and one guest for every 0.71 nm² of the boundary, 8.5 Å from its images. Its size is fixed, and its second boundary, whose atoms are held, is 12.6 Å away. The learned potential PET-MAD proposed forms at the boundary from 53 starts. r²SCAN relaxed 7 of those forms, mostly the likeliest to be lowest. The perfect crystal, in a cell of 108 sites, was searched likewise. The starts had the guest both on sites and in holes, and an atom that it replaces goes to the perfect crystal. A guest beside a vacancy wasn't tried, and a large one may lie lower there. Relaxations ran to 0.015 eV/Å, looser than the program's default, on 5 k-points with a Gaussian smearing of 0.25 eV. Each energy is a single point on 33 k-points, at a smearing of 0.15 eV, with a search for lower electronic states, extrapolated to no smearing. In those the program solves a few k-points and interpolates to the rest, which isn't its default, and the search's trials take a coarser mesh. The other cells' meshes are about as dense. The other methods are such single points on r²SCAN's lowest structures, scaled to their own volume of Rh: PBEsol (510 eV, lengths × 0.9943) and RPBE (510 eV, lengths × 1.0142). Neighbours are an element's atoms up to 1.25 times as far as its nearest. A segregation energy is a form's energy less that of the guest's lowest form in the perfect crystal, so a negative one means that the boundary binds it. Whether the guest would dissolve or precipitate isn't tested.", "known_errors": "In our tests on 14 cases in metals, twice the area moved the lowest segregation energy by 0.04 eV on average (6% of the mean size, and at most 0.20 eV), and the change in the work of separation by 0.05 eV on average (5% of the mean size, and at most 0.39 eV). Harder searches on other potentials found a form over 0.05 eV lower, in the bulk or at the boundary, in none of 40 random cases, and on the faces in 1 of 40.", "lab_check": "This sort missed its lab check, of segregation energies in metals. Differences between guests' enthalpies in one metal were off by 0.43 eV, or 139% of their measured size. The median of three of our higher-energy boundaries stood for a polycrystal. Ours is the lowest site's energy at 0 K, while a measurement is made hot, and averages over many sites.", "clean_boundary": {"method": "r²SCAN", "crystal": "fcc", "sigma": 3, "disorientation_deg": 60.0, "energy_J_m2": 0.969, "excess_volume_A": 0.21, "work_of_separation_J_m2": 4.25, "roomiest_hole_radius_A": 2.03, "roomiest_hole_radius_in_the_bulk_A": 1.9, "repeat_in_coincidence_cells": 1, "found_by": "A search of 2,551 trials on interatomic potentials, ranked by the learned PET-MAD, varied the grains' slide, the boundary's number of atoms and its repeat, at the crystal's composition. r²SCAN relaxed the lowest candidates, and this is the lowest of those that ended soundly, or the simplest that ties with it."}, "in_the_perfect_crystal": [{"form": "interstitial", "r²SCAN": {"nearest_site_of_the_clean_cell_A": 1.64, "guest_to_neighbours_A": {"Rh": [1.91, 1.91, 1.91, 1.91]}, "guest_Voronoi_volume_A3": 10.2, "largest_move_of_the_host_A": 0.26, "guest_Bader_charge_e": -0.87}}, {"form": "in place of Rh", "r²SCAN": {"site_without_the_guest": {"neighbours": "12 Rh at a mean 2.69 Å", "Voronoi_volume_A3": 13.7}, "guest_off_that_site_A": 1.05, "guest_to_neighbours_A": {"Rh": [1.97, 1.97, 1.97]}, "guest_Voronoi_volume_A3": 12.9, "largest_move_of_the_host_A": 0.07, "guest_Bader_charge_e": -0.8, "above_the_lowest_eV": 0.29}}], "at_the_boundary": [{"form": "interstitial, 0.2 Å from the plane", "such_places_per_nm2": 11.31, "r²SCAN": {"nearest_site_of_the_clean_cell_A": 1.7, "guest_to_neighbours_A": {"Rh": [2.01, 2.03, 2.09, 2.1, 2.11]}, "guest_Voronoi_volume_A3": 10.9, "largest_move_of_the_host_A": 0.34, "guest_Bader_charge_e": -0.91, "segregation_energy_eV": -1.0}}, {"form": "off its site, 0.2 Å from the plane, with one Rh site left empty 1.5 Å away", "such_places_per_nm2": 11.31, "r²SCAN": {"site_without_the_guest": {"neighbours": "10 Rh at a mean 2.65 Å", "Voronoi_volume_A3": 14.6}, "guest_off_that_site_A": 1.5, "guest_to_neighbours_A": {"Rh": [2.02, 2.02, 2.04, 2.06]}, "guest_Voronoi_volume_A3": 13.5, "largest_move_of_the_host_A": 0.1, "guest_Bader_charge_e": -0.86, "segregation_energy_eV": -0.6}}, {"form": "interstitial, 3.3 Å from the plane", "such_places_per_nm2": 11.31, "r²SCAN": {"nearest_site_of_the_clean_cell_A": 1.4, "guest_to_neighbours_A": {"Rh": [1.94, 1.94, 1.95, 1.95]}, "guest_Voronoi_volume_A3": 10.3, "largest_move_of_the_host_A": 0.55, "guest_Bader_charge_e": -0.86, "segregation_energy_eV": -0.54}}, {"form": "interstitial, 0.8 Å from the plane", "such_places_per_nm2": 11.31, "r²SCAN": {"nearest_site_of_the_clean_cell_A": 1.82, "guest_to_neighbours_A": {"Rh": [1.98, 2.0, 2.0, 2.11, 2.11]}, "guest_Voronoi_volume_A3": 9.8, "largest_move_of_the_host_A": 0.18, "guest_Bader_charge_e": -0.91, "segregation_energy_eV": -0.44}}, {"form": "interstitial, 0.6 Å from the plane", "such_places_per_nm2": 11.31, "r²SCAN": {"nearest_site_of_the_clean_cell_A": 1.94, "guest_to_neighbours_A": {"Rh": [2.02, 2.1, 2.1, 2.14, 2.14]}, "guest_Voronoi_volume_A3": 10.0, "largest_move_of_the_host_A": 0.15, "guest_Bader_charge_e": -0.9, "segregation_energy_eV": -0.43}}, {"form": "interstitial, 0.4 Å from the plane", "such_places_per_nm2": 11.31, "r²SCAN": {"nearest_site_of_the_clean_cell_A": 1.99, "guest_to_neighbours_A": {"Rh": [2.07, 2.11, 2.11, 2.13, 2.13, 2.55]}, "guest_Voronoi_volume_A3": 9.9, "largest_move_of_the_host_A": 0.13, "guest_Bader_charge_e": -0.9, "segregation_energy_eV": -0.42}}], "lowest_form": {"segregation_energy_eV": {"r²SCAN": -1.0, "PBEsol": -1.14, "RPBE": -0.9}, "agreement": "The methods agree on the sign. In r²SCAN, PBEsol and RPBE the boundary binds the guest. They span 0.24 eV, or 21% of the largest."}, "cohesion": {"method": "The cell is parted at the weakest cut that was found for the clean boundary (others may be as weak) by 13 Å of vacuum, with a dipole correction, and relaxed. The change in the work of separation is the guest's energy on the faces less that in its lowest form at the boundary (Rice and Wang's measure), so a positive one strengthens it and a negative one embrittles it. This is ideal brittle parting, with no plasticity, and it matters only as far as the guest gathers there. r²SCAN relaxed 4 of the potential's forms on the faces.", "lab_check": "This sort passed its lab check, of the sign of a guest's effect on cohesion in metals. Most of those measurements are loose, and the size of the change is unchecked.", "with_the_guest_in_its_lowest_form_on_or_just_under_either_face": {"form": "added, 1.3 Å beyond the outermost plane of a face", "r²SCAN": {"guest_to_neighbours_A": {"Rh": [1.87, 1.87]}, "largest_move_of_the_host_A": 0.14, "guest_Bader_charge_e": -0.75, "change_in_work_function_eV": 0.46, "segregation_energy_eV": -3.34}, "change_in_work_of_separation_eV_per_guest": {"r²SCAN": -2.35, "PBEsol": -2.58, "RPBE": -2.57}, "at_this_coverage": {"r²SCAN": {"J_m2": -0.53, "percent_of_the_clean_work": -12.5}}, "agreement": "The methods agree on the sign. In r²SCAN, PBEsol and RPBE it lowers the work of separation of the boundary. They span 0.23 eV, or 9% of the largest."}, "with_the_guest_left_where_that_cut_finds_it": {"form": "added, 0.8 Å beyond the outermost plane of a face", "r²SCAN": {"guest_to_neighbours_A": {"Rh": [1.99, 1.99, 2.01]}, "largest_move_of_the_host_A": 0.11, "guest_Bader_charge_e": -0.8, "change_in_work_function_eV": 0.22, "segregation_energy_eV": -3.05}, "change_in_work_of_separation_eV_per_guest": {"r²SCAN": -2.05, "PBEsol": -2.27, "RPBE": -2.19}, "at_this_coverage": {"r²SCAN": {"J_m2": -0.46, "percent_of_the_clean_work": -10.9}}, "agreement": "The methods agree on the sign. In r²SCAN, PBEsol and RPBE it lowers the work of this parting, which isn't the easiest. They span 0.22 eV, or 10% of the largest."}}, "structure": {"about": "The lowest form at the boundary, relaxed in r²SCAN, in Å, from the guest outwards. The boundary is normal to z.", "cell": [[5.375, 6.583, 0.0], [-5.375, 6.583, 0.0], [0.0, 0.0, 25.238]], "atoms": "O 0.00 0.00 0.00; Rh 0.00 1.99 0.27; Rh 0.00 -0.55 1.96; Rh 0.00 -1.92 -0.81; Rh -1.39 0.44 -1.52; Rh 1.39 0.45 -1.52; Rh -2.71 1.75 0.35; Rh 2.71 1.75 0.35; Rh -2.68 -0.49 1.80; Rh 2.68 -0.49 1.80; Rh -2.69 -1.72 -0.73; Rh 2.69 -1.72 -0.73; Rh -1.34 -2.73 1.22; Rh 1.35 -2.73 1.22; Rh -1.35 1.68 2.65; Rh 1.35 1.68 2.65; Rh 0.00 2.68 -2.25; Rh -1.35 -1.77 -3.05; Rh 1.36 -1.77 -3.05; Rh 0.00 0.46 -3.83; Rh -1.37 3.89 1.25; Rh 1.38 3.89 1.25; Rh -4.04 0.44 -1.50; Rh 4.05 0.44 -1.50; Rh -2.69 2.65 -2.18; Rh 2.69 2.65 -2.18; Rh -1.35 -0.53 4.20; Rh 1.35 -0.53 4.20; Rh 0.00 -2.73 3.51; Rh 0.00 -3.97 -2.24; Rh -2.68 0.45 -3.80; Rh 2.68 0.45 -3.80; Rh 0.00 -4.85 0.34; Rh 0.00 4.88 -0.71; Rh -2.68 -2.72 3.51; Rh 2.69 -2.72 3.51; Rh 0.00 3.86 3.51; Rh 0.00 1.65 4.98; Rh -1.35 2.65 -4.54; Rh 1.35 2.65 -4.54; Rh 0.00 -1.74 -5.35; Rh -1.34 -4.93 2.65; Rh 1.35 -4.93 2.65; Rh -4.03 -0.53 4.18; Rh 4.04 -0.53 4.18; Rh -1.34 4.84 -3.01; Rh 1.35 4.84 -3.01; Rh -2.69 1.64 4.99; Rh 2.69 1.64 4.99; Rh -1.34 -3.95 -4.55; Rh 1.35 -3.95 -4.55; Rh -2.69 -1.74 -5.35; Rh 2.70 -1.74 -5.35; Rh -1.34 0.46 -6.13; Rh 1.35 0.46 -6.13; Rh 0.00 6.09 1.79; Rh 0.00 -0.55 6.50; Rh -1.34 -2.76 5.81; Rh 1.35 -2.76 5.81; Rh 0.00 -4.94 4.98; Rh -2.69 -0.56 6.51; Rh 2.70 -0.56 6.51; Rh -1.34 3.83 5.81; Rh 1.35 3.83 5.81; Rh 0.00 4.84 -5.35; Rh 0.00 -6.15 -3.84; Rh 0.00 2.66 -6.86; Rh -4.03 0.45 -6.15; Rh 4.04 0.46 -6.14; Rh -1.34 1.62 7.31; Rh 1.35 1.62 7.31; Rh -2.69 2.66 -6.87; Rh 2.69 2.66 -6.87; Rh 0.00 -3.92 -6.87; Rh -1.34 -1.72 -7.66; Rh 1.35 -1.72 -7.66; Rh 0.00 0.47 -8.46; Rh -4.03 1.62 7.30; Rh 4.03 1.62 7.30; Rh 0.00 -2.78 8.13; Rh 0.00 6.02 6.50; Rh -2.68 0.47 -8.46; Rh 2.69 0.47 -8.46; Rh -1.34 -0.59 8.80; Rh 1.35 -0.59 8.80; Rh 0.00 3.81 8.12; Rh -2.68 -2.78 8.12; Rh 2.69 -2.78 8.12; Rh -1.34 4.86 -7.66; Rh 1.35 4.86 -7.66; Rh -1.34 2.66 -9.16; Rh 1.35 2.66 -9.16; Rh -4.03 -0.59 8.81; Rh 4.04 -0.59 8.81; Rh 0.00 1.60 9.63; Rh -1.34 -3.92 -9.16; Rh 1.35 -3.92 -9.16; Rh -2.68 1.60 9.63; Rh 2.69 1.60 9.63; Rh 0.00 -1.71 -9.99; Rh 0.00 -6.11 -8.48; Rh -2.68 -1.71 -9.99; Rh 2.69 -1.71 -9.99; Rh 0.00 -4.98 9.63; Rh -1.34 0.47 -10.83; Rh 1.35 0.47 -10.83; Rh -1.34 -2.82 10.47; Rh 1.35 -2.82 10.47; Rh 0.00 -0.60 11.09; Rh 0.00 4.88 -9.99; Rh -1.34 3.76 10.47; Rh 1.35 3.76 10.47; Rh -2.68 -0.60 11.09; Rh 2.69 -0.60 11.09; Rh -4.03 0.47 -10.83; Rh 4.03 0.47 -10.83; Rh 0.00 2.69 -11.45; Rh -2.68 2.69 -11.45; Rh 2.69 2.69 -11.45; Rh -1.34 1.53 11.91; Rh 1.35 1.53 11.91; Rh 0.00 -3.89 -11.45; Rh -1.34 -1.76 -12.26; Rh 1.35 -1.76 -12.26; Rh 0.00 5.98 11.09; Rh -4.03 1.53 11.91; Rh 4.03 1.53 11.91; Rh -1.34 4.82 -12.26; Rh 1.35 4.82 -12.26"}, "run_times": ["relaxations with the learned potential PET-MAD, which propose the guest's sites, 3 runs (108 to 128 atoms): 64 to 280 s each on 16 vCPUs (AMD EPYC).", "r²SCAN relaxation, 15 runs (108 to 129 atoms): 141 to 1,403 s each on 8 vCPUs (AMD EPYC, Intel Xeon).", "r²SCAN single point, with a search for lower electronic states, in the DFT code, 2 runs (108 to 109 atoms): 40 to 45 s each on one H100.", "r²SCAN single point, with a search for lower electronic states, in the DFT code, 5 runs (108 to 129 atoms): 40 to 231 s each on one H200.", "PBEsol stresses of the perfect crystal, for its lattice, in the DFT code (1 atoms): 6 s on 16 vCPUs (AMD EPYC).", "PBEsol single point, with a search for lower electronic states, in the DFT code, 7 runs (108 to 129 atoms): 24 to 46 s each on one H200.", "RPBE stresses of the perfect crystal, for its lattice, in the DFT code (1 atoms): 5 s on 16 vCPUs (AMD EPYC).", "RPBE single point, with a search for lower electronic states, in the DFT code, 6 runs (109 to 129 atoms): 26 to 46 s each on one H200.", "RPBE single point, with a search for lower electronic states, in the DFT code (108 atoms): 22 s on one H100.", "r²SCAN single point, with a search for lower electronic states, in the DFT code, 7 runs (128 to 129 atoms): 1,083 to 1,559 s each on 16 vCPUs (AMD EPYC).", "r²SCAN relaxation, 6 runs (128 to 129 atoms): 15 to 19 s each on one H200."]}